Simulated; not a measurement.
{"formula": "Mg2Hg2OF6", "space_group": "Fd-3m", "property": "Bader charges", "method": {"name": "r²SCAN, with Bader's analysis of the density", "program": "our DFT code", "known_error": "In our tests on over 100 crystals, our DFT code's and VASP's mean charges of an element differed by 0.01 e in the median, and by about 0.3 e at most, in perchlorates, where our DFT code's match a calculation with all the electrons."}, "notes": ["A Bader charge is not an oxidation state: in a salt it's usually smaller, and in an alloy it also counts how the atoms share the space.", "Our own script averages the atoms' charges, and gives any maximum of the density on a bond between two like atoms of a non-metal or metalloid to those atoms.", "The values leave out spin–orbit coupling.", "The remaining notes are on the crystal's structure and ground state.", "The gap of a halide in r²SCAN is typically 25 to 35% too narrow, by our tests.", "With spin–orbit coupling a gap in r²SCAN is usually too narrow, so it needn't be nearer the real one than the gap without."], "structure": {"origin_choice": 2, "cell": {"a": 10.309}, "sites": [["Mg", "16c", 0, 0, 0], ["Hg", "16d", 0.5, 0.5, 0.5], ["O", "8b", 0.375, 0.375, 0.375], ["F", "48f", 0.3207, 0.125, 0.125]], "relaxed_in": "r²SCAN", "starting_structure": "a guess, made by putting other elements into another crystal's structure, and relaxing or resizing it with learned potentials"}, "values": {"mean_charges_e": {"Mg": 1.79, "Hg": 1.22, "O": -0.94, "F": -0.85}, "mean_basin_volumes_Å3": {"Mg": 4.3, "Hg": 18.1, "O": 12.9, "F": 13.2}}, "ground_state": {"method": "r²SCAN", "program": "our DFT code", "energy_above_hull_meV_per_atom": 0, "magnetic_order": "none"}, "run_times": {"this_property": ["Our DFT code, r²SCAN single point with Bader charges (22 atoms, 5×5×5 k-mesh): 14 s on 4 vCPUs (Intel Xeon)."]}}